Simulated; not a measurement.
{"subject": "Diffusion of Ti along the Σ9 (221)[1-10] symmetric tilt boundary of Al (fcc)", "series": ["Solutes and the host's own atoms diffusing along the Σ9 (221)[1-10] symmetric tilt boundary of Al (fcc), in which the moving element changes", "Diffusion of Ti along grain boundaries of Al (fcc), in which the boundary changes", "Diffusion of Ti along the Σ9 (221)[1-10] symmetric tilt boundary of metals, in which the host changes"], "method": "Plane-wave PAW r²SCAN, at a cutoff of 360 eV, with no spin–orbit coupling, zero-point energy, tunnelling or entropy. The periodic cell has 160 sites and one defect, 10.2 Å from its images. Its size is fixed, as are the atoms at its second boundary, 13.7 Å away. The perfect crystal's cell has 108 sites, and meshes that are about as dense. The perfect crystal's lowest form was also relaxed in r²SCAN in a cell of 256 sites. That changes its lowest energy by -0.12 eV in r²SCAN, and the segregation energies count from there. PBEsol and RPBE take r²SCAN's change. The perfect crystal's barriers are still the smaller cell's. A learned potential proposed the defect's forms and the hops between them, some of several atoms at once, within about 4.5 Å of the boundary. An optimiser of ours then relaxed on r²SCAN's forces the forms that might be lowest, and the forms and saddles of the lowest routes, aiming at 0.03 eV/Å, on 4 k-points and with a Gaussian smearing of 0.25 eV. Those runs had no spin. It passed by those of the host's hops that the potential, corrected by the case's DFT results, put about 0.3 eV or more under their route's top. Hops in which atoms pass from site to site in a ring round the cell were left out. Each relaxed hop was traced from end to end, in steps that move no atom by more than about 1 Å, so a short one may have no points but its ends and its top. No frequencies were calculated. Each energy is a single point on 22 k-points, with a search for lower electronic states, extrapolated from a smearing of 0.15 eV. There the program solves a few k-points and interpolates to the rest, and the search's trials take a coarser mesh. The other methods are such single points on r²SCAN's deciding structures, on 22 k-points, scaled to their own volume of Al: PBEsol (330 eV, lengths × 1.0048) and RPBE (330 eV, lengths × 1.0177). Lengths, charges and moments are r²SCAN's. A route is a chain of hops that carries Ti on without end, at least partly along the named direction, and its migration barrier is its highest point over that defect's lowest form. A guest and its vacancy or extra atom travel together, within about half the cell's width, so routes on which they part are left out. Each activation energy counts from the lowest state in its own cell, so where the boundary binds the mover it can have a higher one than the crystal and still carry more. An activation energy adds the cost of forming that defect from the lowest state of Ti in the same cell, with the host's atoms taken from or given to the perfect crystal.", "known_errors": "In random cases without a gap, a second search, twice as hard and on another potential, changed the easiest direction's value by 0.03 eV on average (2% of the mean value), and by over 0.1 eV in 4 of 32, and the other direction's by 0.02 eV on average (1% of the mean value), and by over 0.1 eV in 3 of 32. In tests, mostly of metals' grain boundaries, a new search in a cell of about twice the area changed the easiest direction's value by 0.15 eV on average (8% of the mean value), and by over 0.1 eV in 7 of 12, and the other direction's by 0.13 eV on average (6% of the mean value), and by over 0.1 eV in 3 of 11. One ordered boundary or interface at 0 K isn't a real one, which is more disordered and has many routes. Ti in Al still feels its images in these cells. ", "lab_check": "This sort missed its lab check, of activation energies in metals. Differences between guests in one metal were off by 0.41 eV, or 148% of their measured size. Differences between metals' self-diffusion were off by 0.50 eV, or 54% of their measured size. Most guests' measurements are of the triple product, which includes segregation, and were compared with the route's top over the guest in the perfect crystal. The median of three of our higher-energy boundaries stood for a polycrystal. Each was taken in its easiest direction, though a real polycrystal needs the harder ones too.", "clean_boundary": {"method": "r²SCAN", "crystal": "fcc", "sigma": 9, "disorientation_deg": 38.94, "energy_J_m2": 0.585, "excess_volume_A": 0.42, "work_of_separation_J_m2": 1.55, "roomiest_hole_radius_A": 2.22, "roomiest_hole_radius_in_the_bulk_A": 2.0, "repeat_in_coincidence_cells": 1, "found_by": "A search of 1,382 trials on interatomic potentials, ranked by the learned PET-MAD, varied the grains' slide, the boundary's number of atoms and its repeat, at the crystal's composition. r²SCAN relaxed the lowest candidates, and this is the lowest of those that ended soundly, or the simplest that ties with it. Another form lies within 3% of its energy."}, "in_the_perfect_crystal": [{"defect": "Ti on a site", "searched": {"PET-MAD": {"starts": 5, "forms": 1}, "r²SCAN": {"forms": 1}}, "forms": [{"form": "A", "Ti": {"neighbours_A": {"Al": [2.8, 2.8, 2.8, 2.8, 2.8, 2.8, 2.8, 2.8, 2.8, 2.8, 2.81, 2.81]}, "next_atom_beyond_those_A": 4.01, "Voronoi_volume_A3": 15.6, "from_the_nearest_Al_site_A": 0.0}, "over_the_lowest_form_eV": {"r²SCAN": 0.0}}], "lowest_form_over_the_lowest_state_of_Ti_here_eV": {"r²SCAN": 0.0, "PBEsol": 0.0, "RPBE": 0.0}}, {"defect": "Ti in place of Al, with one Al vacancy", "searched": {"PET-MAD": {"starts": 20, "forms": 5, "paths": 15}, "r²SCAN": {"forms": 4, "paths": 1}}, "forms": [{"form": "A", "Ti": {"neighbours_A": {"Al": [2.79, 2.79, 2.8, 2.8, 2.8, 2.8, 2.8, 2.8, 2.82, 2.82, 2.82, 2.82]}, "next_atom_beyond_those_A": 3.99, "Voronoi_volume_A3": 15.6, "from_the_nearest_Al_site_A": 0.03}, "emptiest_Al_site_before_it_was_emptied": {"neighbours_A": {"Al": [2.82, 2.82, 2.82, 2.82, 2.82, 2.82, 2.82, 2.82, 2.82, 2.82, 2.82, 2.82]}, "next_atom_beyond_those_A": 3.99, "Voronoi_volume_A3": 15.9}, "nearest_atom_to_that_site_now_A": 2.77, "Ti_to_that_A": 3.96, "over_the_lowest_form_eV": {"r²SCAN": 0.0}}, {"form": "B", "Ti": {"neighbours_A": {"Al": [2.79, 2.79, 2.79, 2.79, 2.79, 2.8, 2.8, 2.8, 2.8, 2.8, 2.8]}, "next_atom_beyond_those_A": 3.94, "Voronoi_volume_A3": 16.6, "from_the_nearest_Al_site_A": 0.0}, "emptiest_Al_site_before_it_was_emptied": {"neighbours_A": {"Al": [2.82, 2.82, 2.82, 2.82, 2.82, 2.82, 2.82, 2.82, 2.82, 2.82, 2.82, 2.82]}, "next_atom_beyond_those_A": 3.99, "Voronoi_volume_A3": 15.9}, "nearest_atom_to_that_site_now_A": 2.75, "Ti_to_that_A": 2.83, "over_the_lowest_form_eV": {"r²SCAN": 0.34}}], "lowest_form_over_the_lowest_state_of_Ti_here_eV": {"r²SCAN": 0.64, "PBEsol": 0.69, "RPBE": 0.57}, "main_hops": [{"hop": 1, "between_forms": ["B", "B"], "atoms_that_move_A": [["Ti", 2.83]], "Ti_at_the_top": {"neighbours_A": {"Al": [2.62, 2.62, 2.62, 2.62, 3.01, 3.01, 3.01, 3.02]}, "next_atom_beyond_those_A": 3.66, "Voronoi_volume_A3": 19.8}, "top_over_its_two_ends_eV": {"r²SCAN": [1.34, 1.34]}, "top_over_the_lowest_form_eV": {"r²SCAN": 1.68}}], "lowest_route_in_any_direction": {"hops_in_a_repeat": 4, "repeat_A": 2.83, "highest_hop": 1, "migration_barrier_eV": {"r²SCAN": 1.68, "PBEsol": 1.58, "RPBE": 1.48}}}, {"defect": "Ti as an interstitial, or on a site beside an interstitial Al atom", "not_calculated": "The learned potential put this defect's forms, and any routes that it found, over 1 eV above another's."}], "at_the_boundary": [{"defect": "Ti on a site", "searched": {"PET-MAD": {"starts": 22, "forms": 6}, "r²SCAN": {"forms": 3}}, "forms": [{"form": "A", "Ti": {"height_A": 1.72, "neighbours_A": {"Al": [2.76, 2.77, 2.79, 2.8, 2.81, 2.81, 2.84, 2.85, 2.86, 2.87, 2.91, 3.38]}, "next_atom_beyond_those_A": 4.02, "Voronoi_volume_A3": 16.8, "from_the_nearest_Al_site_A": 0.1}, "over_the_lowest_form_eV": {"r²SCAN": 0.0}}, {"form": "B", "Ti": {"height_A": 3.2, "neighbours_A": {"Al": [2.75, 2.78, 2.78, 2.8, 2.81, 2.81, 2.81, 2.81, 2.82, 2.82, 2.84, 2.84]}, "next_atom_beyond_those_A": 3.97, "Voronoi_volume_A3": 15.6, "from_the_nearest_Al_site_A": 0.05}, "over_the_lowest_form_eV": {"r²SCAN": 0.06}}], "lowest_form_over_the_lowest_state_of_Ti_here_eV": {"r²SCAN": 0.0, "PBEsol": 0.0, "RPBE": 0.0}}, {"defect": "Ti in place of Al, with one Al vacancy", "searched": {"PET-MAD": {"starts": 148, "forms": 125, "paths": 103}, "r²SCAN": {"forms": 17, "paths": 8, "further_tops_looked_at": 3}}, "forms": [{"form": "A", "Ti": {"height_A": 1.75, "neighbours_A": {"Al": [2.74, 2.75, 2.8, 2.8, 2.81, 2.81, 2.82, 2.82, 2.85, 2.85, 2.86, 2.92]}, "next_atom_beyond_those_A": 4.08, "Voronoi_volume_A3": 15.8, "from_the_nearest_Al_site_A": 0.09}, "emptiest_Al_site_before_it_was_emptied": {"height_A": 0.6, "neighbours_A": {"Al": [2.68, 2.76, 2.76, 2.79, 2.79, 2.8, 2.82, 2.82, 2.82, 2.82]}, "next_atom_beyond_those_A": 3.89, "Voronoi_volume_A3": 16.9}, "nearest_atom_to_that_site_now_A": 1.8, "Ti_to_that_A": 4.01, "host_atoms_well_off_their_sites": 1, "over_the_lowest_form_eV": {"r²SCAN": 0.0}}, {"form": "B", "Ti": {"height_A": 0.99, "neighbours_A": {"Al": [2.69, 2.76, 2.79, 2.84, 2.84, 2.85, 2.87, 2.91, 2.92, 3.13]}, "next_atom_beyond_those_A": 3.64, "Voronoi_volume_A3": 18.6, "from_the_nearest_Al_site_A": 0.25}, "emptiest_Al_site_before_it_was_emptied": {"height_A": 0.6, "neighbours_A": {"Al": [2.68, 2.76, 2.76, 2.79, 2.79, 2.8, 2.82, 2.82, 2.82, 2.82]}, "next_atom_beyond_those_A": 3.89, "Voronoi_volume_A3": 16.9}, "nearest_atom_to_that_site_now_A": 1.67, "Ti_to_that_A": 2.66, "host_atoms_well_off_their_sites": 1, "over_the_lowest_form_eV": {"r²SCAN": 0.84}}, {"form": "C", "Ti": {"height_A": 0.54, "neighbours_A": {"Al": [2.7, 2.72, 2.75, 2.75, 2.77, 2.78, 2.79, 2.8, 2.8]}, "next_atom_beyond_those_A": 3.9, "Voronoi_volume_A3": 18.2, "from_the_nearest_Al_site_A": 0.14}, "emptiest_Al_site_before_it_was_emptied": {"height_A": 1.24, "neighbours_A": {"Al": [2.68, 2.76, 2.76, 2.8, 2.82, 2.82, 2.82, 2.82, 2.87, 2.87]}, "next_atom_beyond_those_A": 3.53, "Voronoi_volume_A3": 17.5}, "nearest_atom_to_that_site_now_A": 2.47, "Ti_to_that_A": 2.67, "over_the_lowest_form_eV": {"r²SCAN": 0.89}}], "lowest_form_over_the_lowest_state_of_Ti_here_eV": {"r²SCAN": 0.33, "PBEsol": 0.25, "RPBE": 0.24}, "main_hops": [{"hop": 1, "between_forms": ["one that isn't listed", "one that isn't listed"], "atoms_that_move_A": [["Al", 2.83]], "Al_at_the_top": {"height_A": 1.59, "neighbours_A": {"Al": [2.61, 2.65, 2.73, 2.8, 2.83, 2.91], "Ti": [2.63]}, "next_atom_beyond_those_A": 3.4, "Voronoi_volume_A3": 20.3}, "top_over_the_lowest_form_eV": {"r²SCAN": 1.2}}, {"hop": 2, "between_forms": ["C", "B"], "atoms_that_move_A": [["Ti", 2.56], ["Al", 1.1]], "Ti_at_the_top": {"height_A": 0.3, "neighbours_A": {"Al": [2.65, 2.72, 2.8, 2.86, 2.9, 2.9, 2.97, 2.98, 3.16, 3.32]}, "next_atom_beyond_those_A": 3.56, "Voronoi_volume_A3": 19.5}, "top_over_its_two_ends_eV": {"r²SCAN": [0.4, 0.45]}, "top_over_the_lowest_form_eV": {"r²SCAN": 1.29}}], "lowest_route_along_[1-10]": {"hops_in_a_repeat": 18, "repeat_A": {"[1-10]": 2.83, "[11-4]": 8.47}, "highest_hop": 2, "migration_barrier_eV": {"r²SCAN": 1.29, "PBEsol": 1.22, "RPBE": 1.13}}, "lowest_route_along_[11-4]": {"hops_in_a_repeat": 18, "repeat_A": {"[1-10]": 2.83, "[11-4]": 8.47}, "highest_hop": 2, "migration_barrier_eV": {"r²SCAN": 1.29, "PBEsol": 1.22, "RPBE": 1.13}}}, {"defect": "Ti as an interstitial, or on a site beside an interstitial Al atom", "searched": {"PET-MAD": {"starts": 138, "forms": 36, "paths": 1081}, "r²SCAN": {"forms": 20, "paths": 9, "further_tops_looked_at": 28}}, "forms": [{"form": "A", "Ti": {"height_A": 3.93, "neighbours_A": {"Al": [2.77, 2.78, 2.79, 2.79, 2.8, 2.8, 2.81, 2.81, 2.81, 2.81, 2.81, 2.82]}, "next_atom_beyond_those_A": 4.01, "Voronoi_volume_A3": 15.5, "from_the_nearest_Al_site_A": 0.09}, "Al_atom_farthest_off_a_site": {"height_A": 0.51, "neighbours_A": {"Al": [2.49, 2.53, 2.54, 2.58, 2.64, 2.64, 2.65, 2.66]}, "next_atom_beyond_those_A": 3.46, "Voronoi_volume_A3": 14.9, "from_the_nearest_Al_site_A": 2.12}, "Ti_to_that_A": 4.59, "host_atoms_well_off_their_sites": 1, "over_the_lowest_form_eV": {"r²SCAN": 0.0}}, {"form": "B", "Ti": {"height_A": 2.75, "neighbours_A": {"Al": [2.52, 2.7, 2.75, 2.75, 2.77, 2.77, 2.8, 2.8, 2.9, 2.91, 2.92, 2.93]}, "next_atom_beyond_those_A": 3.88, "Voronoi_volume_A3": 15.3, "from_the_nearest_Al_site_A": 0.24}, "Al_atom_farthest_off_a_site": {"height_A": 0.38, "neighbours_A": {"Al": [2.51, 2.52, 2.56, 2.66, 2.66, 2.67, 2.68], "Ti": [2.52]}, "next_atom_beyond_those_A": 3.48, "Voronoi_volume_A3": 15.1, "from_the_nearest_Al_site_A": 2.16}, "Ti_to_that_A": 2.52, "host_atoms_well_off_their_sites": 1, "over_the_lowest_form_eV": {"r²SCAN": 0.02}}, {"form": "C", "Ti": {"height_A": 1.89, "neighbours_A": {"Al": [2.6, 2.75, 2.76, 2.77, 2.77, 2.8, 2.81, 2.82, 2.84, 2.87, 2.9, 3.05]}, "next_atom_beyond_those_A": 3.93, "Voronoi_volume_A3": 15.6, "from_the_nearest_Al_site_A": 0.24}, "Al_atom_farthest_off_a_site": {"height_A": 0.47, "neighbours_A": {"Al": [2.49, 2.49, 2.56, 2.58, 2.62, 2.68, 2.8], "Ti": [2.6]}, "next_atom_beyond_those_A": 3.19, "Voronoi_volume_A3": 14.9, "from_the_nearest_Al_site_A": 2.07}, "Ti_to_that_A": 2.6, "host_atoms_well_off_their_sites": 1, "over_the_lowest_form_eV": {"r²SCAN": 0.03}}, {"form": "D", "Ti": {"height_A": 0.6, "neighbours_A": {"Al": [2.68, 2.74, 2.75, 2.78, 2.8, 2.81, 2.81, 2.81, 2.82, 2.83, 2.91]}, "next_atom_beyond_those_A": 3.89, "Voronoi_volume_A3": 16.3, "from_the_nearest_Al_site_A": 0.02}, "Al_atom_farthest_off_a_site": {"height_A": 0.5, "neighbours_A": {"Al": [2.49, 2.53, 2.53, 2.56, 2.62, 2.65, 2.67], "Ti": [2.68]}, "next_atom_beyond_those_A": 3.43, "Voronoi_volume_A3": 14.9, "from_the_nearest_Al_site_A": 2.17}, "Ti_to_that_A": 2.68, "host_atoms_well_off_their_sites": 1, "over_the_lowest_form_eV": {"r²SCAN": 0.25}}, {"form": "E", "Ti": {"height_A": 1.35, "neighbours_A": {"Al": [2.65, 2.75, 2.77, 2.77, 2.79, 2.79, 2.81, 2.81, 2.82, 2.84, 2.92]}, "next_atom_beyond_those_A": 3.6, "Voronoi_volume_A3": 16.4, "from_the_nearest_Al_site_A": 0.12}, "Al_atom_farthest_off_a_site": {"height_A": 0.59, "neighbours_A": {"Al": [2.48, 2.48, 2.55, 2.61, 2.62, 2.7, 2.72], "Ti": [2.65]}, "next_atom_beyond_those_A": 3.08, "Voronoi_volume_A3": 14.8, "from_the_nearest_Al_site_A": 2.07}, "Ti_to_that_A": 2.65, "host_atoms_well_off_their_sites": 1, "over_the_lowest_form_eV": {"r²SCAN": 0.3}}, {"form": "F", "Ti": {"height_A": 1.52, "neighbours_A": {"Al": [2.64, 2.73, 2.73, 2.78, 2.78, 2.8, 2.87, 2.87, 2.9, 3.01, 3.03]}, "next_atom_beyond_those_A": 3.82, "Voronoi_volume_A3": 16.9, "from_the_nearest_Al_site_A": 1.63}, "host_atoms_well_off_their_sites": 3, "over_the_lowest_form_eV": {"r²SCAN": 0.61}}, {"form": "G", "Ti": {"height_A": 0.26, "neighbours_A": {"Al": [2.56, 2.57, 2.62, 2.63, 2.67, 2.69, 2.74, 2.76]}, "next_atom_beyond_those_A": 3.15, "Voronoi_volume_A3": 15.7, "from_the_nearest_Al_site_A": 2.03}, "over_the_lowest_form_eV": {"r²SCAN": 0.75}}], "lowest_form_over_the_lowest_state_of_Ti_here_eV": {"r²SCAN": 0.75, "PBEsol": 0.57, "RPBE": 0.54}, "main_hops": [{"hop": 1, "between_forms": ["one that isn't listed", "one that isn't listed"], "atoms_that_move_A": [["Al", 2.02], ["Al", 1.83], ["Al", 1.16], ["Al", 1.08], ["Al", 0.98], ["Al", 0.85], ["Al", 0.85]], "Al_at_the_top": {"height_A": 0.32, "neighbours_A": {"Al": [2.54, 2.58, 2.62, 2.71, 2.79, 2.83, 3.02, 3.15, 3.19]}, "next_atom_beyond_those_A": 3.21, "Voronoi_volume_A3": 17.5}, "top_over_the_lowest_form_eV": {"r²SCAN": 0.8}}, {"hop": 2, "between_forms": ["E", "F"], "atoms_that_move_A": [["Ti", 1.64], ["Al", 1.38], ["Al", 1.31], ["Al", 1.24]], "Ti_at_the_top": {"height_A": 1.52, "neighbours_A": {"Al": [2.6, 2.64, 2.65, 2.69, 2.71, 2.72, 2.8, 2.83, 2.97, 3.1, 3.13]}, "next_atom_beyond_those_A": 3.56, "Voronoi_volume_A3": 16.0}, "top_over_its_two_ends_eV": {"r²SCAN": [0.5, 0.19]}, "top_over_the_lowest_form_eV": {"r²SCAN": 0.8}}, {"hop": 3, "between_forms": ["D", "G"], "atoms_that_move_A": [["Al", 2.19], ["Ti", 2.04]], "Ti_at_the_top": {"height_A": 0.07, "neighbours_A": {"Al": [2.58, 2.6, 2.63, 2.68, 2.8, 2.88, 2.91, 2.98, 3.04, 3.09, 3.22]}, "next_atom_beyond_those_A": 3.77, "Voronoi_volume_A3": 17.0}, "top_over_its_two_ends_eV": {"r²SCAN": [0.89, 0.39]}, "top_over_the_lowest_form_eV": {"r²SCAN": 1.14}}], "lowest_route_along_[1-10]": {"hops_in_a_repeat": 6, "repeat_A": {"[1-10]": 2.82, "[11-4]": 0.0}, "highest_hop": 2, "migration_barrier_eV": {"r²SCAN": 0.8, "PBEsol": 0.68, "RPBE": 0.63}}, "lowest_route_along_[11-4]": {"hops_in_a_repeat": 8, "repeat_A": {"[1-10]": 2.83, "[11-4]": 8.47}, "highest_hop": 3, "migration_barrier_eV": {"r²SCAN": 1.14, "PBEsol": 1.0, "RPBE": 0.94}}}], "result": {"in the perfect crystal": {"carried_in_r²SCAN_by": "Ti in place of Al, with one Al vacancy", "activation_energy_eV": {"r²SCAN": 2.32, "PBEsol": 2.26, "RPBE": 2.06}}, "along [1-10]": {"carried_in_r²SCAN_by": "Ti as an interstitial, or on a site beside an interstitial Al atom", "activation_energy_eV": {"r²SCAN": 1.55, "PBEsol": 1.24, "RPBE": 1.18}}, "along [11-4]": {"carried_in_r²SCAN_by": "Ti in place of Al, with one Al vacancy", "activation_energy_eV": {"r²SCAN": 1.62, "PBEsol": 1.47, "RPBE": 1.37}}, "segregation_energy_eV_negative_if_bound": {"r²SCAN": 0.0, "PBEsol": 0.09, "RPBE": 0.08}, "easiest_top_over_the_lowest_state_in_the_perfect_crystal_eV": {"r²SCAN": 1.55, "PBEsol": 1.33, "RPBE": 1.26}, "easiest_direction_less_the_perfect_crystal_eV": {"r²SCAN": -0.77, "PBEsol": -1.02, "RPBE": -0.88}, "agreement": "The methods agree on the sign. In r²SCAN, PBEsol and RPBE the activation energy is lower along the boundary. They span 0.25 eV, or 25% of the largest.", "with_the_segregation_energy_counted": {"about": "That difference plus the segregation energy is the change in the activation energy of the flux of Ti, while it's dilute and in equilibrium with the perfect crystal. A strongly bound one soon fills its sites, and then gains less.", "easiest_direction_less_the_perfect_crystal_eV": {"r²SCAN": -0.77, "PBEsol": -0.93, "RPBE": -0.8}, "agreement": "The methods agree on the sign. In r²SCAN, PBEsol and RPBE that flux has a lower activation energy along the boundary. They span 0.16 eV, or 17% of the largest."}, "log10_rates": {"about": "The common logarithm of (kT/h) exp(−E/kT), per second, with that activation energy as E. The prefactor is assumed, and entropies and correlation are left out, so it may be off by a few powers of ten.", "at_100_C": {"easiest direction": {"r²SCAN": -8.0, "PBEsol": -3.9, "RPBE": -3.0, "spread": 5.0}, "perfect crystal": {"r²SCAN": -18.4, "PBEsol": -17.6, "RPBE": -14.9, "spread": 3.5}}, "at_400_C": {"easiest direction": {"r²SCAN": 1.5, "PBEsol": 3.9, "RPBE": 4.3, "spread": 2.8}, "perfect crystal": {"r²SCAN": -4.2, "PBEsol": -3.8, "RPBE": -2.3, "spread": 1.9}}}}, "structures": {"of": "Ti as an interstitial, or on a site beside an interstitial Al atom, at the boundary, relaxed in r²SCAN", "cell_A": [[5.6493, 8.4739, 0.0], [-5.6493, 8.4739, 0.0], [0.0, 0.0, 27.4656]], "boundary_at_z_A": 13.73, "symbols": "Al Al Al Al Al Al Al Al Al Al Al Al Al Al Al Al Al Al Al Al Al Al Al Al Al Al Al Al Al Al Al Al Al Al Al Al Al Al Al Al Al Al Al Al Al Al Al Al Al Al Al Al Al Al Al Al Al Al Al Al Al Al Al Al Al Al Al Al Al Al Al Al Al Al Al Al Al Al Al Al Al Al Al Al Al Al Al Al Al Al Al Al Al Al Al Al Al Al Al Al Al Al Al Al Al Al Al Al Al Al Al Al Al Al Al Al Al Al Al Al Al Al Al Al Al Al Al Al Al Al Al Al Al Al Al Al Al Al Al Al Al Al Al Al Al Al Al Al Al Al Al Al Al Al Al Al Al Al Al Al Ti", "lowest_form_A": [[-1.41, 13.68, 0.6], [-2.82, 15.96, 1.24], [-1.41, 9.91, 1.79], [-2.82, 14.15, 25.67], [-1.41, 11.72, 26.23], [-2.82, 9.44, 26.87], [1.41, 5.2, 0.6], [0.0, 7.48, 1.24], [1.41, 1.44, 1.79], [0.0, 5.68, 25.67], [1.41, 3.25, 26.23], [0.0, 0.96, 26.87], [1.41, 13.68, 0.6], [0.0, 15.96, 1.24], [1.41, 9.91, 1.79], [0.0, 14.15, 25.67], [1.41, 11.72, 26.23], [0.0, 9.44, 26.87], [4.24, 13.68, 0.6], [2.82, 15.96, 1.24], [4.24, 9.91, 1.79], [2.82, 14.15, 25.67], [4.24, 11.72, 26.23], [2.82, 9.44, 26.87], [-2.82, 12.22, 2.5], [-1.41, 14.58, 3.24], [-2.83, 8.49, 3.83], [-1.41, 10.82, 4.5], [-2.83, 13.16, 5.18], [-1.42, 15.54, 5.85], [-2.84, 9.43, 6.49], [-1.42, 11.78, 7.17], [-2.82, 14.12, 7.83], [-1.42, 16.51, 8.49], [-2.83, 10.4, 9.12], [-2.82, 15.07, 10.44], [-1.43, 8.82, 10.88], [-1.38, 9.66, 13.22], [-1.42, 13.73, 12.43], [-2.85, 15.97, 13.11], [-1.41, 11.95, 14.42], [-2.94, 9.39, 15.2], [-1.41, 15.48, 15.52], [-2.85, 13.19, 16.33], [-1.41, 10.84, 17.04], [-2.83, 16.92, 17.59], [-1.41, 14.6, 18.29], [-2.82, 12.25, 18.98], [-1.41, 9.88, 19.66], [-2.82, 16.0, 20.29], [-1.41, 13.66, 20.96], [-2.82, 11.3, 21.63], [-1.41, 8.92, 22.3], [-2.82, 15.06, 22.96], [-1.41, 12.73, 23.64], [-2.83, 10.34, 24.24], [-1.41, 16.45, 24.97], [0.0, 3.74, 2.49], [1.42, 6.1, 3.24], [-0.0, 0.01, 3.83], [1.4, 2.34, 4.49], [-0.01, 4.68, 5.16], [1.41, 7.07, 5.84], [-0.01, 0.94, 6.49], [1.38, 3.29, 7.14], [0.0, 5.63, 7.81], [1.41, 8.02, 8.5], [0.0, 1.9, 9.16], [1.42, 4.24, 9.81], [0.01, 6.55, 10.46], [1.44, 0.5, 11.2], [0.0, 2.79, 11.9], [1.4, 5.21, 12.48], [0.03, 7.44, 13.18], [1.44, 3.25, 14.33], [-0.01, 0.97, 14.96], [1.44, 6.99, 15.56], [0.0, 4.7, 16.25], [1.38, 2.38, 17.05], [-0.0, 8.43, 17.7], [1.41, 6.12, 18.3], [-0.01, 3.78, 18.97], [1.4, 1.4, 19.65], [0.0, 7.52, 20.32], [1.42, 5.18, 20.97], [0.0, 2.82, 21.62], [1.41, 0.45, 22.3], [0.0, 6.58, 22.97], [1.41, 4.25, 23.64], [-0.0, 1.87, 24.23], [1.42, 7.98, 24.97], [-0.0, 12.22, 2.5], [1.41, 14.58, 3.24], [0.0, 8.48, 3.83], [1.42, 10.82, 4.49], [0.01, 13.16, 5.18], [1.41, 15.54, 5.84], [0.01, 9.43, 6.49], [1.43, 11.76, 7.14], [-0.01, 14.12, 7.83], [1.4, 16.49, 8.5], [-0.01, 10.4, 9.13], [1.4, 12.71, 9.81], [-0.02, 15.08, 10.44], [1.36, 8.97, 11.22], [0.0, 11.39, 11.77], [1.43, 13.69, 12.49], [0.02, 15.98, 13.1], [1.38, 11.71, 14.33], [0.13, 9.38, 15.23], [1.4, 15.46, 15.55], [0.03, 13.19, 16.32], [1.45, 10.85, 17.05], [0.0, 16.92, 17.58], [1.42, 14.59, 18.3], [0.0, 12.25, 18.98], [1.42, 9.87, 19.65], [0.0, 16.0, 20.29], [1.41, 13.65, 20.97], [0.0, 11.3, 21.63], [1.42, 8.92, 22.3], [-0.0, 15.06, 22.96], [1.42, 12.72, 23.64], [0.0, 10.34, 24.24], [1.41, 16.45, 24.97], [2.82, 12.21, 2.48], [4.24, 14.58, 3.22], [2.82, 8.48, 3.82], [4.23, 10.81, 4.49], [2.83, 13.16, 5.16], [4.24, 15.54, 5.81], [2.83, 9.42, 6.48], [4.23, 11.76, 7.15], [2.82, 14.1, 7.81], [4.23, 16.44, 8.39], [2.81, 10.38, 9.16], [4.23, 12.69, 9.86], [2.8, 15.03, 10.46], [4.23, 8.97, 11.17], [2.81, 11.27, 11.91], [4.23, 13.68, 12.48], [2.8, 15.93, 13.17], [4.24, 11.73, 14.31], [2.85, 9.44, 14.96], [4.24, 15.47, 15.6], [2.83, 13.17, 16.25], [4.24, 10.83, 16.99], [2.83, 16.91, 17.69], [4.24, 14.58, 18.3], [2.84, 12.26, 18.97], [4.24, 9.87, 19.62], [2.83, 15.99, 20.32], [4.24, 13.65, 20.98], [2.83, 11.3, 21.62], [4.24, 8.92, 22.29], [2.82, 15.05, 22.97], [4.24, 12.72, 23.64], [2.83, 10.34, 24.24], [4.24, 16.45, 24.97], [-2.83, 11.36, 11.78], [-1.42, 12.73, 9.81]], "top_of_the_easiest_route_A": [[-1.41, 13.68, 0.6], [-2.82, 15.96, 1.24], [-1.41, 9.91, 1.79], [-2.82, 14.15, 25.67], [-1.41, 11.72, 26.23], [-2.82, 9.44, 26.87], [1.41, 5.2, 0.6], [0.0, 7.48, 1.24], [1.41, 1.44, 1.79], [0.0, 5.68, 25.67], [1.41, 3.25, 26.23], [0.0, 0.96, 26.87], [1.41, 13.68, 0.6], [0.0, 15.96, 1.24], [1.41, 9.91, 1.79], [0.0, 14.15, 25.67], [1.41, 11.72, 26.23], [0.0, 9.44, 26.87], [4.24, 13.68, 0.6], [2.82, 15.96, 1.24], [4.24, 9.91, 1.79], [2.82, 14.15, 25.67], [4.24, 11.72, 26.23], [2.82, 9.44, 26.87], [-2.83, 12.2, 2.49], [-1.42, 14.55, 3.22], [-2.83, 8.46, 3.84], [-1.42, 10.78, 4.51], [-2.83, 13.12, 5.17], [-1.42, 15.48, 5.82], [-2.84, 9.36, 6.51], [-1.42, 11.71, 7.18], [-2.83, 14.04, 7.81], [-1.43, 16.4, 8.42], [-2.85, 10.32, 9.16], [-1.4, 12.62, 9.9], [-2.91, 15.0, 10.38], [-1.53, 8.93, 11.15], [-2.89, 11.24, 11.96], [-1.58, 13.74, 12.46], [-2.87, 16.09, 13.04], [-1.38, 11.88, 14.34], [-2.82, 9.52, 14.79], [-1.44, 15.58, 15.52], [-2.8, 13.29, 16.27], [-1.41, 10.92, 16.98], [-2.81, 17.0, 17.6], [-1.4, 14.66, 18.28], [-2.81, 12.32, 18.96], [-1.4, 9.94, 19.62], [-2.82, 16.05, 20.29], [-1.4, 13.7, 20.95], [-2.82, 11.34, 21.62], [-1.41, 8.96, 22.28], [-2.82, 15.09, 22.95], [-1.41, 12.75, 23.63], [-2.82, 10.37, 24.23], [-1.41, 16.47, 24.96], [-0.0, 3.73, 2.49], [1.4, 6.08, 3.22], [-0.01, -0.02, 3.82], [1.4, 2.31, 4.5], [-0.01, 4.65, 5.18], [1.39, 7.02, 5.82], [-0.01, 0.9, 6.48], [1.4, 3.23, 7.14], [-0.02, 5.58, 7.84], [1.36, 7.92, 8.43], [0.01, 1.81, 9.14], [1.4, 4.14, 9.8], [-0.23, 6.44, 10.57], [1.38, 0.45, 11.22], [-0.11, 2.75, 11.86], [1.37, 5.18, 12.32], [0.04, 7.94, 13.1], [1.42, 3.39, 14.35], [0.05, 1.05, 15.03], [1.38, 7.11, 15.52], [0.05, 4.73, 16.45], [1.46, 2.42, 17.0], [0.04, 8.56, 17.63], [1.43, 6.2, 18.29], [0.01, 3.81, 19.01], [1.41, 1.46, 19.64], [0.01, 7.59, 20.29], [1.42, 5.23, 20.96], [0.0, 2.86, 21.64], [1.42, 0.49, 22.28], [0.0, 6.62, 22.96], [1.42, 4.27, 23.63], [0.0, 1.89, 24.23], [1.41, 7.99, 24.97], [-0.0, 12.2, 2.5], [1.41, 14.56, 3.24], [-0.02, 8.47, 3.83], [1.4, 10.79, 4.52], [-0.01, 13.12, 5.18], [1.39, 15.5, 5.85], [-0.03, 9.37, 6.5], [1.4, 11.71, 7.21], [0.0, 14.02, 7.88], [1.38, 16.43, 8.5], [-0.03, 10.33, 9.18], [1.48, 12.55, 10.11], [-0.08, 15.02, 10.42], [1.32, 8.78, 10.96], [-0.03, 11.08, 12.03], [1.04, 13.84, 12.61], [-0.1, 16.14, 13.13], [1.53, 11.91, 14.31], [0.02, 9.66, 15.04], [1.4, 15.6, 15.5], [0.04, 13.29, 16.25], [1.45, 10.95, 16.99], [-0.0, 16.99, 17.6], [1.43, 14.67, 18.27], [0.01, 12.32, 18.94], [1.43, 9.95, 19.63], [0.01, 16.05, 20.28], [1.42, 13.7, 20.94], [0.0, 11.35, 21.62], [1.42, 8.96, 22.28], [0.0, 15.09, 22.95], [1.42, 12.75, 23.63], [-0.0, 10.37, 24.23], [1.41, 16.47, 24.97], [2.82, 12.2, 2.5], [4.23, 14.56, 3.25], [2.81, 8.46, 3.83], [4.22, 10.78, 4.49], [2.81, 13.12, 5.18], [4.22, 15.5, 5.86], [2.8, 9.37, 6.49], [4.21, 11.7, 7.14], [2.79, 14.06, 7.82], [4.2, 16.42, 8.52], [2.8, 10.26, 9.14], [4.25, 12.57, 9.72], [2.7, 15.02, 10.46], [4.25, 8.81, 11.01], [2.74, 10.54, 12.3], [5.15, 14.05, 14.05], [2.95, 15.74, 13.12], [4.26, 11.66, 14.38], [2.8, 9.47, 15.0], [4.2, 15.8, 15.72], [2.9, 13.32, 16.26], [4.24, 10.88, 17.02], [2.8, 17.04, 17.63], [4.25, 14.68, 18.32], [2.84, 12.32, 18.96], [4.24, 9.92, 19.63], [2.83, 16.06, 20.29], [4.24, 13.7, 20.96], [2.83, 11.34, 21.62], [4.24, 8.96, 22.28], [2.83, 15.09, 22.95], [4.24, 12.75, 23.64], [2.82, 10.36, 24.23], [4.24, 16.47, 24.97], [-2.14, 4.64, 12.21]]}, "run_times": ["search for forms and paths on the learned potential PET-MAD, 21 runs (107 to 161 atoms): 3 to 4,592 s each on 8 vCPUs (AMD EPYC, Intel Xeon).", "search for forms and paths on the learned potential PET-MAD, 2 runs (159 to 161 atoms): 2,028 to 5,543 s each on 16 vCPUs (AMD EPYC).", "force constants on the learned potential PET-MAD, from which DFT's optimiser starts, 23 runs (159 to 161 atoms): 42 to 268 s each on 8 vCPUs (AMD EPYC, Intel Xeon).", "r²SCAN relaxations of forms, paths and saddles in the DFT code, 12 runs (107 to 161 atoms): 72 to 419 s each on 8 vCPUs (AMD EPYC, AMD EPYC 9755, Intel Xeon).", "r²SCAN single point, with a search for lower electronic states, in the DFT code, 19 runs (107 to 256 atoms): 18 to 47 s each on one H100.", "PBEsol stresses of the perfect crystal, for its lattice, in the DFT code (1 atoms): 4 s on 16 vCPUs (AMD EPYC).", "PBEsol single point, with a search for lower electronic states, in the DFT code, 2 runs (108 to 160 atoms): 85 to 166 s each on 16 vCPUs (AMD EPYC 9755, Intel Xeon).", "RPBE stresses of the perfect crystal, for its lattice, in the DFT code (1 atoms): 4 s on 16 vCPUs (AMD EPYC).", "RPBE single point, with a search for lower electronic states, in the DFT code, 2 runs (108 to 160 atoms): 46 to 153 s each on 16 vCPUs (AMD EPYC, AMD EPYC 9755).", "r²SCAN relaxations of forms, paths and saddles in the DFT code, 21 runs (159 to 161 atoms): 9 to 82 s each on one H100.", "r²SCAN single point, with a search for lower electronic states, in the DFT code, 6 runs (159 to 160 atoms): 141 to 297 s each on 16 vCPUs (AMD EPYC, AMD EPYC 9755).", "PBEsol single point, with a search for lower electronic states, in the DFT code, 11 runs (107 to 161 atoms): 10 to 22 s each on one H100.", "RPBE single point, with a search for lower electronic states, in the DFT code, 11 runs (107 to 161 atoms): 11 to 25 s each on one H100.", "r²SCAN single point, with a search for lower electronic states, in the DFT code (108 atoms): 119 s on 8 vCPUs (AMD EPYC).", "r²SCAN relaxation, 2 runs (108 to 256 atoms): 21 to 147 s each on 8 vCPUs (AMD EPYC, Intel Xeon)."]}